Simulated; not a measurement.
{"formula": "BaCa2Ge3O9", "space_group": "P-1", "property": "infrared spectrum", "method": {"name": "r²SCAN, from the harmonic vibrations at Γ and the Born charges", "program": "dft", "known_error": "In our tests of r²SCAN on 200 measured infrared and Raman lines of 41 crystals, half of the frequencies were within 1.6% and nine in ten within 7%, soft ones worst, but no intensity was compared with a measurement."}, "notes": ["By symmetry, the optical modes are 45Ag, seen in Raman spectra alone; and 42Au, seen in infrared spectra alone.", "Only a few kinds of bond are examined in naming a mode's motion, so it may also stretch others.", "The lines are at their harmonic, transverse frequencies. Stability away from Γ wasn't calculated. Intensities are areas, averaged over directions and for a mole of the formula as it's written. A relative one has the largest as 100, and is null where symmetry forbids the line. Only the main shares of the kinetic energy are given.", "The remaining notes are on the crystal's structure and ground state.", "The gap in r²SCAN is typically 20 to 30% too narrow, by our tests."], "caution": "Some of these results are doubtful; see the notes after them.", "structure": {"cell": {"a": 6.88, "b": 6.931, "c": 9.813, "alpha": 87.72, "beta": 69.62, "gamma": 78.17}, "sites": [["Ba", "2i", 0.1725, 0.4528, 0.1478], ["Ca", "2i", 0.2175, 0.9437, 0.8264], ["Ca", "2i", 0.2884, 0.2105, 0.4818], ["Ge", "2i", 0.2163, 0.736, 0.4865], ["Ge", "2i", 0.2977, 0.944, 0.1855], ["Ge", "2i", 0.3759, 0.4141, 0.7723], ["O", "2i", 0.0018, 0.6535, 0.599], ["O", "2i", 0.1223, 0.865, 0.3514], ["O", "2i", 0.1533, 0.0242, 0.0751], ["O", "2i", 0.208, 0.6139, 0.8775], ["O", "2i", 0.2344, 0.2644, 0.7273], ["O", "2i", 0.3386, 0.8766, 0.5592], ["O", "2i", 0.4082, 0.5266, 0.3786], ["O", "2i", 0.4196, 0.1157, 0.2275], ["O", "2i", 0.4823, 0.714, 0.1142]], "relaxed_in": "r²SCAN", "starting_structure": "a guess, made by putting other elements into another crystal's structure, and relaxing or resizing it with learned potentials"}, "values": {"infrared_active_lines": 42, "strongest_line_cm-1": 773, "its_intensity_km_per_mol": 1009, "total_intensity_km_per_mol": 8166, "highest_polar_longitudinal_frequency_cm-1": 880, "lines": [{"frequency_cm-1": 52, "symmetry": "Ag", "relative_intensity": null, "raman_active": true, "kinetic_energy": "Ba 83%"}, {"frequency_cm-1": 62, "symmetry": "Au", "relative_intensity": 8, "raman_active": false, "kinetic_energy": "Ba 57%, O 20%, Ge 15%"}, {"frequency_cm-1": 75, "symmetry": "Ag", "relative_intensity": null, "raman_active": true, "kinetic_energy": "Ge 44%, O 27%, Ca 23%"}, {"frequency_cm-1": 78, "symmetry": "Ag", "relative_intensity": null, "raman_active": true, "kinetic_energy": "Ba 56%, Ge 28%"}, {"frequency_cm-1": 81, "symmetry": "Au", "relative_intensity": 2, "raman_active": false, "kinetic_energy": "O 33%, Ba 26%, Ca 23%"}, {"frequency_cm-1": 86, "symmetry": "Au", "relative_intensity": 5, "raman_active": false, "kinetic_energy": "Ba 56%, Ge 21%, O 17%"}, {"frequency_cm-1": 89, "symmetry": "Ag", "relative_intensity": null, "raman_active": true, "kinetic_energy": "Ge 36%, Ba 35%, O 22%"}, {"frequency_cm-1": 95, "symmetry": "Ag", "relative_intensity": null, "raman_active": true, "kinetic_energy": "Ge 42%, Ba 25%, O 25%", "motion": "shifts Ge₃O₉ groups"}, {"frequency_cm-1": 106, "symmetry": "Ag", "relative_intensity": null, "raman_active": true, "kinetic_energy": "Ge 36%, O 30%, Ba 24%"}, {"frequency_cm-1": 107, "symmetry": "Au", "relative_intensity": 2, "raman_active": false, "kinetic_energy": "Ge 54%, O 26%", "motion": "turns Ge₃O₉ groups"}, {"frequency_cm-1": 119, "symmetry": "Ag", "relative_intensity": null, "raman_active": true, "kinetic_energy": "Ge 42%, Ca 28%, O 28%"}, {"frequency_cm-1": 126, "symmetry": "Ag", "relative_intensity": null, "raman_active": true, "kinetic_energy": "Ba 40%, O 30%, Ca 19%"}, {"frequency_cm-1": 126, "symmetry": "Au", "relative_intensity": 8, "raman_active": false, "kinetic_energy": "Ba 44%, O 30%, Ge 21%"}, {"frequency_cm-1": 127, "symmetry": "Au", "relative_intensity": 11, "raman_active": false, "kinetic_energy": "O 39%, Ge 27%, Ca 22%"}, {"frequency_cm-1": 144, "symmetry": "Ag", "relative_intensity": null, "raman_active": true, "kinetic_energy": "Ge 44%, O 31%, Ca 18%", "motion": "turns Ge₃O₉ groups"}, {"frequency_cm-1": 147, "symmetry": "Au", "relative_intensity": 8, "raman_active": false, "kinetic_energy": "O 39%, Ca 31%, Ge 28%"}, {"frequency_cm-1": 150, "symmetry": "Ag", "relative_intensity": null, "raman_active": true, "kinetic_energy": "Ge 43%, O 34%, Ca 18%"}, {"frequency_cm-1": 162, "symmetry": "Au", "relative_intensity": 4, "raman_active": false, "kinetic_energy": "Ca 44%, O 42%"}, {"frequency_cm-1": 166, "symmetry": "Au", "relative_intensity": 5, "raman_active": false, "kinetic_energy": "O 41%, Ca 35%, Ge 22%"}, {"frequency_cm-1": 171, "symmetry": "Ag", "relative_intensity": null, "raman_active": true, "kinetic_energy": "Ca 34%, O 32%, Ge 30%"}, {"frequency_cm-1": 175, "symmetry": "Au", "relative_intensity": 12, "raman_active": false, "kinetic_energy": "O 41%, Ge 28%, Ca 23%"}, {"frequency_cm-1": 177, "symmetry": "Ag", "relative_intensity": null, "raman_active": true, "kinetic_energy": "O 39%, Ca 38%, Ge 21%"}, {"frequency_cm-1": 183, "symmetry": "Ag", "relative_intensity": null, "raman_active": true, "kinetic_energy": "Ca 56%, O 26%"}, {"frequency_cm-1": 188, "symmetry": "Au", "relative_intensity": 9, "raman_active": false, "kinetic_energy": "O 48%, Ge 30%, Ca 19%", "motion": "bends Ge₃O₉ groups"}, {"frequency_cm-1": 192, "symmetry": "Ag", "relative_intensity": null, "raman_active": true, "kinetic_energy": "O 39%, Ca 37%, Ge 24%"}, {"frequency_cm-1": 200, "symmetry": "Au", "relative_intensity": 2, "raman_active": false, "kinetic_energy": "O 74%, Ge 19%", "motion": "bends Ge₃O₉ groups"}, {"frequency_cm-1": 204, "symmetry": "Ag", "relative_intensity": null, "raman_active": true, "kinetic_energy": "O 69%, Ge 26%", "motion": "bends Ge₃O₉ groups"}, {"frequency_cm-1": 205, "symmetry": "Au", "relative_intensity": 8, "raman_active": false, "kinetic_energy": "Ca 47%, O 33%, Ge 20%"}, {"frequency_cm-1": 213, "symmetry": "Au", "relative_intensity": 6, "raman_active": false, "kinetic_energy": "Ca 57%, O 30%"}, {"frequency_cm-1": 221, "symmetry": "Ag", "relative_intensity": null, "raman_active": true, "kinetic_energy": "O 54%, Ge 24%, Ca 22%", "motion": "bends Ge₃O₉ groups"}, {"frequency_cm-1": 223, "symmetry": "Ag", "relative_intensity": null, "raman_active": true, "kinetic_energy": "O 70%, Ge 24%", "motion": "bends Ge₃O₉ groups"}, {"frequency_cm-1": 223, "symmetry": "Au", "relative_intensity": 1, "raman_active": false, "kinetic_energy": "O 57%, Ge 28%", "motion": "bends Ge₃O₉ groups"}, {"frequency_cm-1": 229, "symmetry": "Ag", "relative_intensity": null, "raman_active": true, "kinetic_energy": "O 47%, Ca 36%, Ge 17%"}, {"frequency_cm-1": 234, "symmetry": "Ag", "relative_intensity": null, "raman_active": true, "kinetic_energy": "O 49%, Ca 44%"}, {"frequency_cm-1": 237, "symmetry": "Au", "relative_intensity": 6, "raman_active": false, "kinetic_energy": "O 45%, Ca 39%, Ge 16%"}, {"frequency_cm-1": 250, "symmetry": "Au", "relative_intensity": 19, "raman_active": false, "kinetic_energy": "O 65%, Ca 25%", "motion": "bends Ge₃O₉ groups"}, {"frequency_cm-1": 256, "symmetry": "Ag", "relative_intensity": null, "raman_active": true, "kinetic_energy": "O 54%, Ca 35%"}, {"frequency_cm-1": 259, "symmetry": "Au", "relative_intensity": 13, "raman_active": false, "kinetic_energy": "O 51%, Ge 31%, Ca 17%", "motion": "bends Ge₃O₉ groups"}, {"frequency_cm-1": 263, "symmetry": "Au", "relative_intensity": 18, "raman_active": false, "kinetic_energy": "O 56%, Ca 23%, Ge 20%", "motion": "bends Ge₃O₉ groups"}, {"frequency_cm-1": 269, "symmetry": "Ag", "relative_intensity": null, "raman_active": true, "kinetic_energy": "O 54%, Ca 36%"}, {"frequency_cm-1": 273, "symmetry": "Ag", "relative_intensity": null, "raman_active": true, "kinetic_energy": "O 67%, Ca 17%, Ge 16%", "motion": "bends Ge₃O₉ groups"}, {"frequency_cm-1": 283, "symmetry": "Au", "relative_intensity": 7, "raman_active": false, "kinetic_energy": "O 44%, Ge 33%, Ca 22%", "motion": "bends Ge₃O₉ groups"}, {"frequency_cm-1": 293, "symmetry": "Ag", "relative_intensity": null, "raman_active": true, "kinetic_energy": "O 46%, Ca 31%, Ge 22%", "motion": "bends Ge₃O₉ groups"}, {"frequency_cm-1": 302, "symmetry": "Au", "relative_intensity": 17, "raman_active": false, "kinetic_energy": "O 70%, Ge 17%", "motion": "bends Ge₃O₉ groups"}, {"frequency_cm-1": 302, "symmetry": "Ag", "relative_intensity": null, "raman_active": true, "kinetic_energy": "O 60%, Ge 22%, Ca 17%", "motion": "bends Ge₃O₉ groups"}, {"frequency_cm-1": 305, "symmetry": "Ag", "relative_intensity": null, "raman_active": true, "kinetic_energy": "O 84%", "motion": "bends Ge₃O₉ groups"}, {"frequency_cm-1": 309, "symmetry": "Au", "relative_intensity": 11, "raman_active": false, "kinetic_energy": "O 61%, Ca 20%, Ge 18%", "motion": "bends Ge₃O₉ groups"}, {"frequency_cm-1": 324, "symmetry": "Au", "relative_intensity": 59, "raman_active": false, "kinetic_energy": "O 78%, Ge 18%", "motion": "bends Ge₃O₉ groups"}, {"frequency_cm-1": 327, "symmetry": "Ag", "relative_intensity": null, "raman_active": true, "kinetic_energy": "O 69%, Ge 24%", "motion": "bends Ge₃O₉ groups"}, {"frequency_cm-1": 334, "symmetry": "Au", "relative_intensity": 56, "raman_active": false, "kinetic_energy": "O 82%", "motion": "bends Ge₃O₉ groups"}, {"frequency_cm-1": 335, "symmetry": "Ag", "relative_intensity": null, "raman_active": true, "kinetic_energy": "O 87%", "motion": "bends Ge₃O₉ groups"}, {"frequency_cm-1": 347, "symmetry": "Au", "relative_intensity": 4, "raman_active": false, "kinetic_energy": "O 77%, Ge 16%", "motion": "bends Ge₃O₉ groups"}, {"frequency_cm-1": 356, "symmetry": "Ag", "relative_intensity": null, "raman_active": true, "kinetic_energy": "O 72%, Ge 20%", "motion": "bends Ge₃O₉ groups"}, {"frequency_cm-1": 358, "symmetry": "Ag", "relative_intensity": null, "raman_active": true, "kinetic_energy": "O 85%", "motion": "bends Ge₃O₉ groups"}, {"frequency_cm-1": 369, "symmetry": "Au", "relative_intensity": 26, "raman_active": false, "kinetic_energy": "O 74%, Ge 20%", "motion": "bends Ge₃O₉ groups"}, {"frequency_cm-1": 372, "symmetry": "Au", "relative_intensity": 10, "raman_active": false, "kinetic_energy": "O 82%, Ge 15%", "motion": "bends Ge₃O₉ groups"}, {"frequency_cm-1": 386, "symmetry": "Au", "relative_intensity": 28, "raman_active": false, "kinetic_energy": "O 82%", "motion": "bends Ge₃O₉ groups"}, {"frequency_cm-1": 386, "symmetry": "Ag", "relative_intensity": null, "raman_active": true, "kinetic_energy": "O 84%", "motion": "bends Ge₃O₉ groups"}, {"frequency_cm-1": 393, "symmetry": "Ag", "relative_intensity": null, "raman_active": true, "kinetic_energy": "O 90%", "motion": "bends Ge₃O₉ groups"}, {"frequency_cm-1": 395, "symmetry": "Au", "relative_intensity": 14, "raman_active": false, "kinetic_energy": "O 77%, Ge 21%", "motion": "bends Ge₃O₉ groups"}, {"frequency_cm-1": 400, "symmetry": "Ag", "relative_intensity": null, "raman_active": true, "kinetic_energy": "O 68%, Ge 31%", "motion": "bends Ge₃O₉ groups"}, {"frequency_cm-1": 406, "symmetry": "Au", "relative_intensity": 10, "raman_active": false, "kinetic_energy": "O 85%", "motion": "bends Ge₃O₉ groups"}, {"frequency_cm-1": 420, "symmetry": "Ag", "relative_intensity": null, "raman_active": true, "kinetic_energy": "O 89%", "motion": "bends Ge₃O₉ groups"}, {"frequency_cm-1": 530, "symmetry": "Au", "relative_intensity": 23, "raman_active": false, "kinetic_energy": "O 76%, Ge 23%", "motion": "stretches Ge–O"}, {"frequency_cm-1": 539, "symmetry": "Au", "relative_intensity": 27, "raman_active": false, "kinetic_energy": "O 79%, Ge 21%", "motion": "stretches Ge–O"}, {"frequency_cm-1": 543, "symmetry": "Ag", "relative_intensity": null, "raman_active": true, "kinetic_energy": "O 75%, Ge 24%", "motion": "stretches Ge–O"}, {"frequency_cm-1": 552, "symmetry": "Ag", "relative_intensity": null, "raman_active": true, "kinetic_energy": "O 77%, Ge 22%", "motion": "stretches Ge–O"}, {"frequency_cm-1": 561, "symmetry": "Ag", "relative_intensity": null, "raman_active": true, "kinetic_energy": "O 86%", "motion": "stretches Ge–O"}, {"frequency_cm-1": 564, "symmetry": "Au", "relative_intensity": 24, "raman_active": false, "kinetic_energy": "O 89%", "motion": "stretches Ge–O symmetrically"}, {"frequency_cm-1": 678, "symmetry": "Ag", "relative_intensity": null, "raman_active": true, "kinetic_energy": "O 92%", "motion": "stretches Ge–O antisymmetrically"}, {"frequency_cm-1": 678, "symmetry": "Au", "relative_intensity": 7, "raman_active": false, "kinetic_energy": "O 92%", "motion": "stretches Ge–O antisymmetrically"}, {"frequency_cm-1": 725, "symmetry": "Ag", "relative_intensity": null, "raman_active": true, "kinetic_energy": "O 86%", "motion": "stretches Ge–O"}, {"frequency_cm-1": 728, "symmetry": "Au", "relative_intensity": 81, "raman_active": false, "kinetic_energy": "O 86%", "motion": "stretches Ge–O"}, {"frequency_cm-1": 747, "symmetry": "Ag", "relative_intensity": null, "raman_active": true, "kinetic_energy": "O 86%", "motion": "stretches Ge–O"}, {"frequency_cm-1": 753, "symmetry": "Au", "relative_intensity": 87, "raman_active": false, "kinetic_energy": "O 85%", "motion": "stretches Ge–O"}, {"frequency_cm-1": 773, "symmetry": "Au", "relative_intensity": 100, "raman_active": false, "kinetic_energy": "O 85%, Ge 15%", "motion": "stretches Ge–O"}, {"frequency_cm-1": 784, "symmetry": "Ag", "relative_intensity": null, "raman_active": true, "kinetic_energy": "O 81%, Ge 19%", "motion": "stretches Ge–O antisymmetrically"}, {"frequency_cm-1": 789, "symmetry": "Au", "relative_intensity": 21, "raman_active": false, "kinetic_energy": "O 85%, Ge 15%", "motion": "stretches Ge–O"}, {"frequency_cm-1": 790, "symmetry": "Au", "relative_intensity": 14, "raman_active": false, "kinetic_energy": "O 80%, Ge 20%", "motion": "stretches Ge–O antisymmetrically"}, {"frequency_cm-1": 791, "symmetry": "Ag", "relative_intensity": null, "raman_active": true, "kinetic_energy": "O 88%", "motion": "stretches Ge–O"}, {"frequency_cm-1": 801, "symmetry": "Ag", "relative_intensity": null, "raman_active": true, "kinetic_energy": "O 87%", "motion": "stretches Ge–O"}, {"frequency_cm-1": 805, "symmetry": "Au", "relative_intensity": 13, "raman_active": false, "kinetic_energy": "O 94%", "motion": "stretches Ge–O"}, {"frequency_cm-1": 808, "symmetry": "Ag", "relative_intensity": null, "raman_active": true, "kinetic_energy": "O 92%", "motion": "stretches Ge–O"}, {"frequency_cm-1": 816, "symmetry": "Au", "relative_intensity": 3, "raman_active": false, "kinetic_energy": "O 90%", "motion": "stretches Ge–O"}, {"frequency_cm-1": 828, "symmetry": "Ag", "relative_intensity": null, "raman_active": true, "kinetic_energy": "O 87%", "motion": "stretches Ge–O"}, {"frequency_cm-1": 855, "symmetry": "Ag", "relative_intensity": null, "raman_active": true, "kinetic_energy": "O 86%", "motion": "stretches Ge–O"}, {"frequency_cm-1": 856, "symmetry": "Au", "relative_intensity": 22, "raman_active": false, "kinetic_energy": "O 87%", "motion": "stretches Ge–O"}]}, "ground_state": {"method": "r²SCAN", "program": "dft", "energy_above_hull_meV_per_atom": 0, "magnetic_order": "none"}, "notes_on_the_results": {"notes": ["The second strongest line, at 753 cm⁻¹, is 87% as strong as the strongest, so a small error could make them change places.", "The Born charges, as means over directions and each element's atoms, are 2.72 for Ba, 2.48 for Ca, 3.01 for Ge and −1.86 for O. A line's dipole needn't follow from the mean Born charges, since their principal values run from −2.65 to −1.25 for O."]}, "run_times": {"this_property": ["r²SCAN DFPT Γ-point phonons, permittivity and Born charges with their ground state (30 atoms, 24 k-points, further k-points of its own for the field's response): 2.6 min on 16 vCPUs (Intel Xeon)."]}}